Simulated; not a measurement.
{"formula": "Y2Al3Sn", "space_group": "Pmm2", "property": "plasma frequency and Fermi velocity", "method": {"name": "r²SCAN", "program": "The DFT code and BoltzTraP2 26.3.1", "known_error": "In our tests on 28 metals, its plasma frequencies missed the measured ones by 13% in the median and were mostly too high, most of all in the magnets Fe and FeSn, at 1.7 and 2.6 times the measured."}, "notes": ["BoltzTraP2 interpolated the bands from 640 irreducible k-points. The sums over the Fermi surface are at 300 K, without spin–orbit coupling. The plasma frequency is Drude's, unscreened. All electrons are taken to have one mean free path λ, which isn't calculated. Correlations that make electrons heavier are left out."], "structure": {"cell": {"a": 4.067, "b": 4.415, "c": 7.671}, "sites": [["Y", "1a", 0, 0, 0], ["Y", "1b", 0, 0.5, 0.4882], ["Al", "1c", 0.5, 0, 0.3235], ["Al", "1c", 0.5, 0, 0.6487], ["Al", "1d", 0.5, 0.5, 0.1707], ["Sn", "1d", 0.5, 0.5, 0.8301]], "relaxed_in": "r²SCAN", "starting_structure": "a guess, made by putting other elements into another crystal's structure, and relaxing or resizing it with learned potentials"}, "values": {"plasma_frequency_eV": 3.76, "rms_fermi_velocity_1e5_m_per_s": 5.59, "resistivity_times_mean_free_path_1e-16_ohm_m2": 21.1, "lowest_plasma_frequency_eV": 3.1, "highest_plasma_frequency_eV": 4.22, "resistivity_times_mean_free_path_along_best_axis_1e-16_ohm_m2": 17.2, "resistivity_times_mean_free_path_along_worst_axis_1e-16_ohm_m2": 28.9}, "ground_state": {"method": "r²SCAN", "program": "dft", "energy_above_hull_meV_per_atom": 79, "magnetic_order": "none"}, "notes_on_the_results": {"notes": ["The plasma frequency is 4.22 eV along c, 3.86 along b and 3.10 along a, with a root mean square of 3.76. On their own k-mesh, these sums have 0.40 states per eV and atom at the Fermi level.", "The resistivity times λ is 17.2 × 10⁻¹⁶ Ω m² along c, 20.2 along b and 28.9 along a, with a harmonic mean of 21.1."]}, "run_times": {"this_property": ["r²SCAN single point with band energies (6 atoms, 336 k-points, bands at 105 k-points): 20 s on 4 vCPUs (Intel Xeon).", "r²SCAN single point with band energies, 4 runs (6 atoms, 336 k-points): from 8 s (bands at 640 k-points) to 14 s (bands at 320 k-points) on 16 vCPUs, summing to 41 s.", "BoltzTraP2, band interpolation and Boltzmann transport, 3 runs (6 atoms, 4 bands): from 6 s (105 irreducible k-points) to 6 s (640 irreducible k-points) on 4 vCPUs (AMD EPYC), summing to 18 s.", "Together these used 13 vCPU-minutes."]}}